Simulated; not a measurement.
{"formula": "HfRh4Si2", "space_group": "Pnma", "property": "Bader charges", "method": {"name": "r²SCAN, with Bader's analysis of the density", "program": "our DFT code", "known_error": "In our tests on over 100 crystals, our DFT code's and VASP's mean charges of an element differed by 0.01 e in the median, and by about 0.3 e at most, in perchlorates, where our DFT code's match a calculation with all the electrons."}, "notes": ["Sites are numbered by element in the order of the structure's list, and are given only where an element's atoms differ by 0.05 e or more.", "A Bader charge is not an oxidation state: in a salt it's usually smaller, and in an alloy it also counts how the atoms share the space.", "Our own script averages the atoms' charges, and gives any maximum of the density on a bond between two like atoms of a non-metal or metalloid to those atoms.", "Electrons between the atoms, as in an electride, count as an atom's unless the density has a maximum there.", "The values leave out spin–orbit coupling."], "values": {"mean_charges_e": {"Hf": 1.85, "Rh": -0.88, "Si": 0.84}, "charges_of_unlike_sites_e": {"Rh1": -0.8, "Rh2": -0.87, "Rh3": -0.9, "Rh4": -0.96}, "mean_basin_volumes_Å3": {"Hf": 12.4, "Rh": 16.7, "Si": 9.9}}, "structure": {"cell": {"a": 11.107, "b": 4.039, "c": 8.814}, "sites": [["Hf", "4c", 0.1757, 0.25, 0.1432], ["Rh", "4c", 0.1587, 0.25, 0.491], ["Rh", "4c", 0.2366, 0.25, 0.8044], ["Rh", "4c", 0.4401, 0.25, 0.1716], ["Rh", "4c", 0.4994, 0.25, 0.6144], ["Si", "4c", 0.3611, 0.25, 0.4141], ["Si", "4c", 0.443, 0.25, 0.8829]], "relaxed_in": "r²SCAN", "starting_structure": "a guess, made by putting other elements into another crystal's structure, and relaxing or resizing it with learned potentials"}, "ground_state": {"method": "r²SCAN", "program": "our DFT code", "energy_above_hull_meV_per_atom": 0, "magnetic_order": "none"}, "run_times": {"this_property": ["Our DFT code, r²SCAN single point with Bader charges (28 atoms, 216 k-points): 68 s on 16 vCPUs (Intel Xeon)."]}}